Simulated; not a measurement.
{"material": "P6₃/mmc WS₂(0001) on R-3 In₆WO₁₂(0001)", "family": "junctions of semiconductors and insulators", "design": {"substrate": "In6WO12", "film": "WS2", "fit": 1}, "method": "One abrupt interface between two stoichiometric slabs in vacuum, at 0 K, with the film strained to the substrate. Indices are on the axes of each space group's standard setting. Each crystal was relaxed beforehand in r²SCAN+rVV10 in VASP. The learned potential PET-MAD ranked its faces and endings, and with D3 chose the arrangement, and but for magnetic metals and some other magnets set the film's thinning and inner displacements and each slab's far face, which DFT holds as they are. r²SCAN+rVV10 in our DFT code (PAW, 480 eV, dipole correction) relaxed up to 6 Å on each side of the interface, and the same atoms of each slab alone, for up to three pairs of endings. The values are those of the pair with the highest work of separation less the cost of its two cuts, which is the potential's less what the bare slabs gain in DFT. Band edges are those of the unstrained bulk crystals in HSE06, plus any spin–orbit shift from r²SCAN in VASP, lined up by the atoms' potentials in each slab's middle, and followed to the interface along any field there.", "check_against_measurements": {"summary": "The valence offsets were compared with published measurements on 103 pairs, whatever face was measured, and the conduction offsets on 40, many of them derived from measured gaps. They were 0.91 and 0.93 eV off (root mean square). Half of the valence offsets were within 0.38 eV, but 19 missed by over 1 eV, and the worst by 3.9 eV. Sorted afterwards, those with a face that is said to be made neutral by a partly filled plane, or with a warning of a field, did no better than predicting no change, and those with a gap of over 6 eV were about 1.2 eV off. The work and the dipole are unchecked. About a fifth of the library was added after this comparison: most of its magnets, ordered alloys and semimetals, every crystal of over 24 atoms, and those with Pr, Nd or a noble gas.", "properties": {"valence offset": {"bar": "missed, with a mean error in a change of 0.92 eV, against a bar of 0.35 and 1.76 for predicting no change", "least_change_taken_as_resolved": "0.95 eV"}, "conduction offset": {"bar": "missed, with a mean error in a change of 0.70 eV, against a bar of 0.35 and 1.42 for predicting no change", "least_change_taken_as_resolved": "0.95 eV"}}}, "warnings": ["Nothing tests how far the two crystals would react in time, or whether this interface could be grown. Other faces, endings or oxygen contents can give very different values."], "substrate": {"formula": "In6WO12", "space_group": "R-3", "lattice_lengths_A": [9.497, 9.497, 8.948], "face": "(0001)", "cells_in_the_ending": 1, "outer_planes_before_relaxing": "O₃, O₃ at 0.5 Å, In₃W at 0.9 Å, In₃ at 1.3 Å", "on_the_relaxed_bare_face": "each element's outermost atom lies at a depth of 0.0 Å for O, 0.8 Å for W and 0.9 Å for In", "hse06_gap_eV": 3.72, "r2scan_rvv10_gap_without_spin_orbit_coupling_eV": 2.7, "spin_orbit_coupling_included": true, "bare_ionisation_energy_eV": 8.07, "bare_electron_affinity_eV": 4.35}, "film": {"formula": "WS2", "space_group": "P6_3/mmc", "lattice_lengths_A": [3.167, 3.167, 12.419], "face": "(0001)", "cells_in_the_ending": 1, "outer_planes_before_relaxing": "S, W at 1.6 Å", "on_the_relaxed_bare_face": "each element's outermost atom lies at a depth of 0.0 Å for S and 1.6 Å for W", "note": "The lattice lengths are the unstrained crystal's, and the bare levels the strained film's.", "hse06_gap_eV": 1.5, "r2scan_rvv10_gap_without_spin_orbit_coupling_eV": 1.11, "spin_orbit_coupling_included": true, "bare_ionisation_energy_eV": 5.45, "bare_electron_affinity_eV": 3.95}, "fit": "9 cells of WS₂(0001) on 1 of In₆WO₁₂(0001), with [1-210] along [11-20], in 78.1 Å² and 241 atoms; the film is strained by −0.1% and −0.1% in the plane and +0.6% along its normal", "values": {"valence_offset_eV": 2.41, "conduction_offset_eV": 0.19, "work_of_separation_J_per_m2": 0.37, "shortest_distance_across_A": 3.01, "interface_dipole_eV": -0.21, "alignment": "staggered (type II), with the lower conduction edge in In₆WO₁₂ and the higher valence edge in WS₂"}, "standard_errors": {}, "definitions": {"valence_offset_eV": "The film's valence edge less the substrate's.", "conduction_offset_eV": "The film's conduction edge less the substrate's.", "work_of_separation_J_per_m2": "The energy to part the interface into two relaxed slabs, with the film still strained.", "shortest_distance_across_A": "The shortest distance between an atom of the substrate and one of the film.", "interface_dipole_eV": "How far joining raises the film's levels against the substrate's, from where a common vacuum level puts them."}, "search": ["the learned potential PET-MAD, with D3's dispersion, relaxed 32 placings, and has a work of separation of 0.40 J/m² for this one", "In₆WO₁₂ ends, before relaxing and in one cell of its face, in O₃, O₃ at 0.5 Å, In₃W at 0.9 Å, In₃ at 1.3 Å", "WS₂ ends, before relaxing and in one cell of its face, in S, W at 1.6 Å"], "other_endings": [], "bonding": "shortest distance across 3.01 Å (S–O, the film's atom first); contacts within 1.17 times their covalent radii and 0.7 Å of both atoms' shortest: none", "structure": {"cell_A": [[9.497, 0.0, 0.0], [-4.748, 8.224, 0.0], [0.0, 0.0, 57.6]], "symbols": "O O O O O O In In In W In In In O O O O O O O O O O O O In In In W In In In O O O O O O O O O O O O In In In W In In In O O O O O O O O O O O O In In In W In In In O O O O O O O O O O O O In In In W In In In O O O O O O O O O O O O In In In W In In In O O O O O O O O O O O O In In In W In In In O O O O O O S W S S W S S W S S W S S W S S W S S W S S W S S W S S W S S W S S W S S W S S W S S W S S W S S W S S W S S W S S W S S W S S W S S W S S W S S W S S W S S W S S W S S W S S W S S W S S W S S W S S W S S W S S W S", "substrate_atoms": 133, "positions_from_the_learned_potential_A": [[0.8, 1.42, 6.7], [-3.93, 6.83, 6.7], [3.12, 8.22, 6.69], [4.02, 0.94, 7.14], [3.56, 4.27, 7.14], [6.67, 3.01, 7.14], [5.52, 4.82, 7.6], [6.16, 1.03, 7.6], [2.56, 2.37, 7.61], [9.49, 0.0, 7.52], [-0.98, 3.37, 8.04], [-1.34, 7.39, 8.05], [2.32, 5.69, 8.05], [0.89, 7.21, 8.19], [1.05, 3.85, 8.19], [-1.94, 5.39, 8.19], [4.11, 6.69, 8.81], [8.49, 1.32, 8.81], [1.65, 0.22, 8.81], [5.49, 4.18, 9.68], [5.62, 1.39, 9.68], [3.14, 2.66, 9.68], [-0.86, 3.71, 10.21], [-1.11, 7.11, 10.21], [1.97, 5.63, 10.21], [0.88, 7.52, 10.52], [1.32, 3.7, 10.52], [-2.21, 5.23, 10.52], [4.75, 2.74, 10.77], [3.89, 6.21, 10.91], [8.17, 1.75, 10.91], [2.18, 0.27, 10.91], [0.85, 1.81, 11.3], [-3.61, 6.59, 11.3], [2.76, 8.05, 11.29], [4.09, 1.28, 11.79], [3.81, 4.05, 11.79], [6.35, 2.9, 11.79], [0.66, 6.95, 12.65], [0.94, 4.18, 12.65], [-1.6, 5.32, 12.65], [3.9, 6.42, 13.16], [8.36, 1.64, 13.16], [1.98, 0.16, 13.16], [0.86, 2.05, 13.52], [-3.4, 6.45, 13.52], [2.54, 7.94, 13.52], [0.0, 5.48, 13.71], [3.88, 0.69, 13.91], [3.4, 4.52, 13.91], [6.96, 3.02, 13.91], [5.6, 4.54, 14.26], [5.88, 1.1, 14.26], [2.76, 2.58, 14.26], [-0.66, 4.02, 14.77], [-0.94, 6.79, 14.77], [1.6, 5.64, 14.77], [0.66, 1.47, 15.64], [-3.81, 6.92, 15.64], [3.15, 8.06, 15.64], [3.9, 0.94, 16.15], [3.61, 4.38, 16.15], [6.73, 2.9, 16.15], [5.61, 4.8, 16.5], [6.1, 0.97, 16.5], [2.54, 2.46, 16.5], [0.0, 0.0, 16.7], [-0.86, 3.43, 16.89], [-1.35, 7.26, 16.89], [2.21, 5.76, 16.89], [0.85, 7.28, 17.24], [1.13, 3.85, 17.24], [-1.98, 5.32, 17.24], [4.09, 6.76, 17.76], [8.56, 1.3, 17.76], [1.6, 0.16, 17.76], [5.41, 4.21, 18.62], [5.69, 1.44, 18.62], [3.15, 2.58, 18.62], [-0.85, 3.68, 19.13], [-1.13, 7.12, 19.13], [1.98, 5.65, 19.13], [0.86, 7.54, 19.48], [1.35, 3.71, 19.48], [-2.21, 5.2, 19.48], [4.75, 2.74, 19.68], [3.88, 6.17, 19.87], [8.15, 1.78, 19.87], [2.21, 0.28, 19.87], [0.85, 1.8, 20.23], [-3.61, 6.59, 20.23], [2.76, 8.06, 20.23], [4.09, 1.28, 20.74], [3.81, 4.05, 20.74], [6.35, 2.9, 20.74], [0.71, 6.92, 21.61], [0.9, 4.15, 21.61], [-1.6, 5.38, 21.61], [3.9, 6.41, 22.1], [8.36, 1.64, 22.1], [1.99, 0.17, 22.11], [0.86, 2.02, 22.46], [-3.44, 6.47, 22.45], [2.57, 7.96, 22.45], [-0.0, 5.48, 22.63], [3.87, 0.71, 22.86], [3.42, 4.52, 22.86], [6.95, 2.99, 22.85], [5.6, 4.51, 23.2], [5.86, 1.11, 23.2], [2.79, 2.59, 23.2], [-0.77, 4.06, 23.72], [-0.84, 6.86, 23.73], [1.61, 5.52, 23.73], [0.65, 1.53, 24.56], [-3.77, 6.9, 24.55], [3.11, 8.03, 24.55], [3.87, 1.02, 25.24], [3.7, 4.35, 25.24], [6.68, 2.84, 25.23], [5.72, 4.85, 25.36], [6.09, 0.84, 25.36], [2.44, 2.52, 25.36], [4.74, 8.21, 25.77], [-0.79, 3.41, 25.78], [-1.39, 7.2, 25.79], [2.18, 5.81, 25.79], [0.75, 7.27, 26.27], [1.17, 3.93, 26.28], [-1.93, 5.23, 26.27], [3.95, 6.81, 26.65], [8.67, 1.38, 26.65], [1.62, 0.01, 26.65], [-0.01, 3.63, 50.91], [-0.01, 5.45, 49.34], [-0.01, 3.63, 47.78], [-0.01, 5.46, 44.73], [-0.01, 3.63, 43.16], [-0.01, 5.46, 41.6], [-0.01, 3.63, 38.48], [-0.01, 5.46, 36.92], [-0.01, 3.63, 35.36], [-0.01, 5.46, 32.29], [-0.0, 3.64, 30.73], [-0.0, 5.46, 29.16], [1.58, 6.37, 50.91], [1.58, 8.2, 49.34], [1.57, 6.37, 47.78], [1.57, 8.2, 44.73], [1.57, 6.37, 43.16], [1.57, 8.2, 41.6], [1.57, 6.37, 38.48], [1.57, 8.2, 36.92], [1.57, 6.37, 35.36], [1.58, 8.2, 32.3], [1.57, 6.38, 30.73], [1.6, 8.21, 29.17], [7.91, 0.89, 50.91], [7.91, 2.71, 49.34], [7.91, 0.89, 47.78], [7.91, 2.72, 44.73], [7.91, 0.89, 43.16], [7.91, 2.72, 41.6], [7.91, 0.89, 38.48], [7.91, 2.72, 36.92], [7.91, 0.89, 35.36], [7.91, 2.73, 32.3], [7.91, 0.9, 30.74], [7.9, 2.73, 29.18], [3.16, 3.63, 50.91], [3.16, 5.45, 49.34], [3.16, 3.63, 47.78], [3.16, 5.46, 44.73], [3.16, 3.63, 43.16], [3.16, 5.46, 41.6], [3.16, 3.63, 38.48], [3.16, 5.46, 36.92], [3.16, 3.63, 35.36], [3.15, 5.46, 32.3], [3.15, 3.62, 30.73], [3.15, 5.45, 29.18], [4.74, 6.37, 50.91], [4.74, 8.2, 49.34], [4.74, 6.37, 47.78], [4.74, 8.2, 44.73], [4.74, 6.37, 43.16], [4.74, 8.2, 41.6], [4.74, 6.37, 38.48], [4.74, 8.2, 36.92], [4.74, 6.37, 35.36], [4.74, 8.2, 32.31], [4.74, 6.37, 30.74], [4.74, 8.2, 29.21], [1.58, 0.89, 50.91], [1.58, 2.71, 49.34], [1.57, 0.89, 47.78], [1.57, 2.72, 44.73], [1.57, 0.89, 43.16], [1.57, 2.72, 41.6], [1.57, 0.89, 38.48], [1.57, 2.72, 36.92], [1.57, 0.89, 35.36], [1.57, 2.72, 32.3], [1.58, 0.89, 30.74], [1.58, 2.7, 29.17], [6.32, 3.63, 50.91], [6.32, 5.45, 49.34], [6.32, 3.63, 47.78], [6.32, 5.46, 44.73], [6.32, 3.63, 43.16], [6.32, 5.46, 41.6], [6.32, 3.63, 38.48], [6.32, 5.46, 36.92], [6.32, 3.63, 35.36], [6.33, 5.47, 32.3], [6.32, 3.64, 30.74], [6.31, 5.47, 29.17], [-1.59, 6.37, 50.91], [-1.59, 8.2, 49.34], [-1.59, 6.37, 47.78], [-1.59, 8.2, 44.73], [-1.59, 6.37, 43.16], [-1.59, 8.2, 41.6], [-1.59, 6.37, 38.48], [-1.59, 8.2, 36.92], [-1.59, 6.37, 35.36], [-1.58, 8.2, 32.3], [-1.59, 6.37, 30.73], [-1.58, 8.2, 29.18], [4.74, 0.89, 50.91], [4.74, 2.71, 49.34], [4.74, 0.89, 47.78], [4.74, 2.72, 44.73], [4.74, 0.89, 43.16], [4.74, 2.72, 41.6], [4.74, 0.89, 38.48], [4.74, 2.72, 36.92], [4.74, 0.89, 35.36], [4.74, 2.72, 32.3], [4.75, 0.89, 30.74], [4.74, 2.72, 29.16]], "relaxed_positions_A": [[0.8, 1.42, 6.7], [-3.93, 6.83, 6.7], [3.12, 8.22, 6.69], [4.02, 0.94, 7.14], [3.56, 4.27, 7.14], [6.67, 3.01, 7.14], [5.52, 4.82, 7.6], [6.16, 1.03, 7.6], [2.56, 2.37, 7.61], [9.49, 0.0, 7.52], [-0.98, 3.37, 8.04], [-1.34, 7.39, 8.05], [2.32, 5.69, 8.05], [0.89, 7.21, 8.19], [1.05, 3.85, 8.19], [-1.94, 5.39, 8.19], [4.11, 6.69, 8.81], [8.49, 1.32, 8.81], [1.65, 0.22, 8.81], [5.49, 4.18, 9.68], [5.62, 1.39, 9.68], [3.14, 2.66, 9.68], [-0.86, 3.71, 10.21], [-1.11, 7.11, 10.21], [1.97, 5.63, 10.21], [0.88, 7.52, 10.52], [1.32, 3.7, 10.52], [-2.21, 5.23, 10.52], [4.75, 2.74, 10.77], [3.89, 6.21, 10.91], [8.17, 1.75, 10.91], [2.18, 0.27, 10.91], [0.85, 1.81, 11.3], [-3.61, 6.59, 11.3], [2.76, 8.05, 11.29], [4.09, 1.28, 11.79], [3.81, 4.05, 11.79], [6.35, 2.9, 11.79], [0.66, 6.95, 12.65], [0.94, 4.18, 12.65], [-1.6, 5.32, 12.65], [3.9, 6.42, 13.16], [8.36, 1.64, 13.16], [1.98, 0.16, 13.16], [0.86, 2.05, 13.52], [-3.4, 6.45, 13.52], [2.54, 7.94, 13.52], [0.0, 5.48, 13.71], [3.88, 0.69, 13.91], [3.4, 4.52, 13.91], [6.96, 3.02, 13.91], [5.6, 4.54, 14.26], [5.88, 1.1, 14.26], [2.76, 2.58, 14.26], [-0.66, 4.02, 14.77], [-0.94, 6.79, 14.77], [1.6, 5.64, 14.77], [0.66, 1.47, 15.64], [-3.81, 6.92, 15.64], [3.15, 8.06, 15.64], [3.9, 0.94, 16.15], [3.61, 4.38, 16.15], [6.73, 2.9, 16.15], [5.61, 4.8, 16.5], [6.1, 0.97, 16.5], [2.54, 2.46, 16.5], [0.0, 0.0, 16.7], [-0.86, 3.43, 16.89], [-1.35, 7.26, 16.89], [2.21, 5.76, 16.89], [0.85, 7.28, 17.24], [1.13, 3.85, 17.24], [-1.98, 5.32, 17.24], [4.09, 6.76, 17.76], [8.56, 1.3, 17.76], [1.6, 0.16, 17.76], [5.41, 4.21, 18.62], [5.69, 1.44, 18.62], [3.15, 2.58, 18.62], [-0.85, 3.68, 19.13], [-1.13, 7.12, 19.13], [1.98, 5.65, 19.13], [0.86, 7.54, 19.48], [1.35, 3.71, 19.48], [-2.21, 5.2, 19.48], [4.75, 2.74, 19.68], [3.88, 6.17, 19.87], [8.15, 1.78, 19.87], [2.21, 0.28, 19.87], [0.85, 1.8, 20.23], [-3.61, 6.59, 20.23], [2.76, 8.06, 20.23], [4.09, 1.28, 20.74], [3.81, 4.05, 20.74], [6.35, 2.9, 20.74], [0.71, 6.92, 21.6], [0.89, 4.15, 21.6], [-1.6, 5.38, 21.6], [3.9, 6.41, 22.09], [8.35, 1.64, 22.09], [2.0, 0.17, 22.09], [0.86, 2.02, 22.46], [-3.42, 6.47, 22.46], [2.57, 7.95, 22.46], [-0.0, 5.48, 22.63], [3.87, 0.71, 22.87], [3.43, 4.52, 22.87], [6.95, 2.99, 22.87], [5.6, 4.52, 23.19], [5.86, 1.11, 23.19], [2.78, 2.59, 23.19], [-0.77, 4.06, 23.72], [-0.84, 6.86, 23.72], [1.61, 5.52, 23.72], [0.65, 1.52, 24.53], [-3.76, 6.9, 24.53], [3.11, 8.03, 24.53], [3.89, 1.02, 25.22], [3.69, 4.35, 25.22], [6.67, 2.85, 25.22], [5.7, 4.87, 25.36], [6.12, 0.85, 25.36], [2.43, 2.5, 25.36], [4.75, 8.22, 25.77], [-0.81, 3.43, 25.8], [-1.37, 7.21, 25.8], [2.18, 5.8, 25.8], [0.77, 7.27, 26.25], [1.17, 3.92, 26.25], [-1.93, 5.25, 26.25], [3.98, 6.78, 26.6], [8.63, 1.38, 26.61], [1.63, 0.06, 26.6], [-0.0, 3.64, 51.0], [-0.0, 5.46, 49.44], [-0.01, 3.63, 47.87], [-0.01, 5.46, 44.82], [-0.01, 3.64, 43.26], [-0.01, 5.46, 41.69], [-0.01, 3.64, 38.58], [-0.01, 5.46, 37.01], [-0.01, 3.64, 35.45], [-0.01, 5.46, 32.32], [-0.0, 3.64, 30.75], [-0.01, 5.46, 29.18], [1.58, 6.38, 51.0], [1.58, 8.2, 49.44], [1.58, 6.38, 47.87], [1.58, 8.2, 44.82], [1.58, 6.38, 43.26], [1.58, 8.2, 41.69], [1.58, 6.38, 38.58], [1.58, 8.21, 37.01], [1.58, 6.38, 35.45], [1.58, 8.2, 32.33], [1.57, 6.38, 30.75], [1.59, 8.22, 29.19], [7.91, 0.89, 51.0], [7.91, 2.72, 49.44], [7.91, 0.89, 47.87], [7.91, 2.72, 44.82], [7.91, 0.89, 43.26], [7.91, 2.72, 41.69], [7.91, 0.9, 38.58], [7.91, 2.72, 37.01], [7.91, 0.9, 35.45], [7.91, 2.73, 32.32], [7.91, 0.9, 30.77], [7.9, 2.73, 29.2], [3.16, 3.64, 51.0], [3.16, 5.46, 49.44], [3.16, 3.63, 47.87], [3.16, 5.46, 44.82], [3.16, 3.64, 43.26], [3.16, 5.46, 41.69], [3.16, 3.64, 38.58], [3.16, 5.46, 37.01], [3.16, 3.64, 35.45], [3.15, 5.46, 32.32], [3.15, 3.63, 30.76], [3.15, 5.45, 29.2], [4.74, 6.38, 51.0], [4.74, 8.2, 49.44], [4.74, 6.38, 47.87], [4.74, 8.2, 44.82], [4.74, 6.38, 43.26], [4.74, 8.2, 41.69], [4.74, 6.38, 38.58], [4.74, 8.21, 37.01], [4.74, 6.38, 35.45], [4.74, 8.2, 32.34], [4.73, 6.38, 30.77], [4.74, 8.21, 29.23], [1.58, 0.89, 51.0], [1.58, 2.72, 49.44], [1.58, 0.89, 47.87], [1.58, 2.72, 44.82], [1.58, 0.89, 43.26], [1.58, 2.72, 41.69], [1.58, 0.9, 38.58], [1.58, 2.72, 37.01], [1.58, 0.9, 35.45], [1.57, 2.72, 32.33], [1.58, 0.89, 30.77], [1.58, 2.7, 29.19], [6.33, 3.64, 51.0], [6.33, 5.46, 49.44], [6.33, 3.63, 47.87], [6.33, 5.46, 44.82], [6.33, 3.64, 43.26], [6.33, 5.46, 41.69], [6.33, 3.64, 38.58], [6.33, 5.46, 37.01], [6.33, 3.64, 35.45], [6.32, 5.47, 32.33], [6.32, 3.64, 30.76], [6.31, 5.47, 29.19], [-1.59, 6.38, 51.0], [-1.59, 8.2, 49.44], [-1.59, 6.38, 47.87], [-1.59, 8.2, 44.82], [-1.59, 6.38, 43.26], [-1.59, 8.2, 41.69], [-1.59, 6.38, 38.58], [-1.59, 8.21, 37.01], [-1.59, 6.38, 35.45], [-1.58, 8.2, 32.32], [-1.59, 6.37, 30.75], [-1.58, 8.2, 29.2], [4.74, 0.89, 51.0], [4.74, 2.72, 49.44], [4.74, 0.89, 47.87], [4.74, 2.72, 44.82], [4.74, 0.89, 43.26], [4.74, 2.72, 41.69], [4.74, 0.9, 38.58], [4.74, 2.72, 37.01], [4.74, 0.9, 35.45], [4.74, 2.72, 32.32], [4.75, 0.89, 30.76], [4.74, 2.72, 29.19]], "largest_force_eV_per_A": 0.034}, "run_times": ["structure search with the learned potential PET-MAD and D3 (241 atoms): 738 s on 16 vCPUs (AMD EPYC).", "r²SCAN+rVV10 potentials and edges of a bulk crystal in our DFT code, 2 runs (6 to 19 atoms): 7 to 9 s each on 16 vCPUs (AMD EPYC, Intel Xeon).", "HSE06 band edges of a bulk crystal in our DFT code (19 atoms): 12 s on 60 vCPUs (AMD EPYC).", "HSE06 band edges of a bulk crystal in our DFT code (6 atoms): 10 s on 16 vCPUs (AMD EPYC).", "r²SCAN+rVV10 relaxation of a slab in our DFT code, 3 runs (108 to 241 atoms): 69 to 1,299 s each on 16 vCPUs (AMD EPYC, Intel Xeon).", "r²SCAN+rVV10 single point of a slab in our DFT code (241 atoms): 350 s on 60 vCPUs (Intel Xeon).", "r²SCAN+rVV10 single point of a slab in our DFT code, 2 runs (108 to 133 atoms): 124 to 163 s each on 16 vCPUs (Intel Xeon)."]}